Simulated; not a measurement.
{"material": "Pnma LaYO₃(110) on P-3m1 BaMg₂As₂(0001)", "family": "junctions of semiconductors and insulators", "design": {"substrate": "BaMg2As2", "film": "LaYO3", "fit": 1}, "method": "One abrupt interface between two stoichiometric slabs in vacuum, at 0 K, with the film strained to the substrate. Indices are on the axes of each space group's standard setting. Each crystal was relaxed beforehand in r²SCAN+rVV10 in VASP. The learned potential PET-MAD ranked its faces and endings, and with D3 chose the arrangement, and but for magnetic metals and some other magnets set the film's thinning and inner displacements and each slab's far face, which DFT holds as they are. r²SCAN+rVV10 in our DFT code (PAW, 480 eV, dipole correction) relaxed up to 6 Å on each side of the interface, and the same atoms of each slab alone, for up to three pairs of endings. The values are those of the pair with the highest work of separation less the cost of its two cuts, which is the potential's less what the bare slabs gain in DFT. Band edges are those of the unstrained bulk crystals in HSE06, plus any spin–orbit shift from r²SCAN in VASP, lined up by the atoms' potentials in each slab's middle, and followed to the interface along any field there.", "check_against_measurements": {"summary": "The valence offsets were compared with published measurements on 103 pairs, whatever face was measured, and the conduction offsets on 40, many of them derived from measured gaps. They were 0.91 and 0.93 eV off (root mean square). Half of the valence offsets were within 0.38 eV, but 19 missed by over 1 eV, and the worst by 3.9 eV. Sorted afterwards, those with a face that is said to be made neutral by a partly filled plane, or with a warning of a field, did no better than predicting no change, and those with a gap of over 6 eV were about 1.2 eV off. The work and the dipole are unchecked. About a fifth of the library was added after this comparison: most of its magnets, ordered alloys and semimetals, every crystal of over 24 atoms, and those with Pr, Nd or a noble gas.", "properties": {"valence offset": {"bar": "missed, with a mean error in a change of 0.92 eV, against a bar of 0.35 and 1.76 for predicting no change", "least_change_taken_as_resolved": "0.95 eV"}, "conduction offset": {"bar": "missed, with a mean error in a change of 0.70 eV, against a bar of 0.35 and 1.42 for predicting no change", "least_change_taken_as_resolved": "0.95 eV"}}}, "warnings": ["Nothing tests how far the two crystals would react in time, or whether this interface could be grown. Other faces, endings or oxygen contents can give very different values."], "caution": "Some of these results are doubtful; see the notes after them.", "substrate": {"formula": "BaMg2As2", "space_group": "P-3m1", "lattice_lengths_A": [4.468, 4.468, 7.729], "face": "(0001)", "cells_in_the_ending": 1, "outer_planes_before_relaxing": "Mg, As at 0.8 Å, Ba at 2.9 Å", "on_the_relaxed_bare_face": "each element's outermost atom lies at a depth of 0.0 Å for Mg, 0.6 Å for As and 2.8 Å for Ba", "hse06_gap_eV": 1.57, "r2scan_rvv10_gap_without_spin_orbit_coupling_eV": 1.4, "spin_orbit_coupling_included": true, "bare_ionisation_energy_eV": 4.26, "bare_electron_affinity_eV": 2.69}, "film": {"formula": "LaYO3", "space_group": "Pnma", "lattice_lengths_A": [6.075, 8.487, 5.868], "face": "(110)", "cells_in_the_ending": 1, "outer_planes_before_relaxing": "La, O₂ at 0.4 Å, O at 0.9 Å, Y₂ at 1.5 Å (the cut goes through a plane of LaO₃, and leaves it partly filled, with O₂)", "on_the_relaxed_bare_face": "each element's outermost atom lies at a depth of 0.0 Å for La, 0.2 Å for O and 1.3 Å for Y", "note": "The lattice lengths are the unstrained crystal's, and the bare levels the strained film's.", "hse06_gap_eV": 6.36, "r2scan_rvv10_gap_without_spin_orbit_coupling_eV": 4.99, "spin_orbit_coupling_included": true, "bare_ionisation_energy_eV": 5.28, "bare_electron_affinity_eV": -1.08}, "fit": "2 cells of LaYO₃(110) on 7 of BaMg₂As₂(0001), with [1-1-1] along [5-4-10], in 121.0 Å² and 265 atoms; the film is strained by +0.7% and −1.9% in the plane and +0.5% along its normal", "values": {"valence_offset_eV": -2.57, "conduction_offset_eV": 2.21, "work_of_separation_J_per_m2": 1.31, "shortest_distance_across_A": 1.92, "interface_dipole_eV": -1.56, "alignment": "straddling (type I), with the lower conduction edge in BaMg₂As₂ and the higher valence edge in BaMg₂As₂"}, "standard_errors": {}, "definitions": {"valence_offset_eV": "The film's valence edge less the substrate's.", "conduction_offset_eV": "The film's conduction edge less the substrate's.", "work_of_separation_J_per_m2": "The energy to part the interface into two relaxed slabs, with the film still strained.", "shortest_distance_across_A": "The shortest distance between an atom of the substrate and one of the film.", "interface_dipole_eV": "How far joining raises the film's levels against the substrate's, from where a common vacuum level puts them."}, "search": ["the learned potential PET-MAD, with D3's dispersion, relaxed 32 placings, and has a work of separation of 1.36 J/m² for this one", "BaMg₂As₂ ends, before relaxing and in one cell of its face, in Mg, As at 0.8 Å, Ba at 2.9 Å", "LaYO₃ ends, before relaxing and in one cell of its face, in La, O₂ at 0.4 Å, O at 0.9 Å, Y₂ at 1.5 Å (the cut goes through a plane of LaO₃, and leaves it partly filled, with O₂)"], "other_endings": [], "bonding": "shortest distance across 1.92 Å (O–Mg, the film's atom first); contacts within 1.17 times their covalent radii and 0.7 Å of both atoms' shortest: O–Mg 5.8 per nm² at 1.92–2.13 Å, La–As 1.7 per nm² at 3.06–3.12 Å, Y–As 3.3 per nm² at 3.11–3.32 Å", "structure": {"cell_A": [[-2.234, 11.608, 0.0], [-8.936, -7.739, 0.0], [0.0, 0.0, 56.0]], "symbols": "Mg As Ba As Mg Mg As Ba As Mg Mg As Ba As Mg Mg As Ba As Mg Mg As Ba As Mg Mg As Ba As Mg Mg As Ba As Mg Mg As Ba As Mg Mg As Ba As Mg Mg As Ba As Mg Mg As Ba As Mg Mg As Ba As Mg Mg As Ba As Mg Mg As Ba As Mg Mg As Ba As Mg Mg As Ba As Mg Mg As Ba As Mg Mg As Ba As Mg Mg As Ba As Mg Mg As Ba As Mg Mg As Ba As Mg La O O O Y Y O O La O O La O O Y Y O O La O O La O O Y Y O O La O O La O O Y Y O O La O O La O O Y Y O O La O O La O O Y Y O O La O O La O O Y Y O O La O O La O O Y Y O O O La La O O O Y Y O O La O O La O O Y Y O O La O O La O O Y Y O O La O O La O O Y Y O O La O O La O O Y Y O O La O O La O O Y Y O O La O O La O O Y Y O O La O O La O O Y Y O O O La", "substrate_atoms": 105, "positions_from_the_learned_potential_A": [[-4.47, -2.58, 6.76], [-6.71, -1.29, 7.34], [-6.7, -3.86, 9.54], [-4.47, -2.58, 11.64], [-6.7, -1.29, 12.44], [-4.47, -2.58, 14.34], [-6.7, -1.29, 15.14], [-6.7, -3.87, 17.26], [-4.47, -2.58, 19.37], [-6.7, -1.29, 20.17], [-4.47, -2.58, 22.07], [-6.7, -1.29, 22.87], [-6.7, -3.82, 24.91], [-4.59, -2.41, 27.56], [-7.09, -1.24, 27.63], [-6.71, 1.29, 6.76], [-8.94, 2.58, 7.34], [-8.93, 0.0, 9.54], [-6.7, 1.29, 11.64], [-8.94, 2.58, 12.44], [-6.7, 1.29, 14.34], [-8.94, 2.58, 15.14], [-8.94, 0.0, 17.26], [-6.7, 1.29, 19.37], [-8.94, 2.58, 20.17], [-6.7, 1.29, 22.07], [-8.94, 2.58, 22.87], [-9.01, -0.02, 24.85], [-6.68, 1.11, 26.61], [-8.54, 2.06, 28.13], [-2.24, 1.29, 6.76], [-4.47, 2.58, 7.34], [-4.47, 0.0, 9.54], [-2.23, 1.29, 11.64], [-4.47, 2.58, 12.44], [-2.23, 1.29, 14.34], [-4.47, 2.58, 15.14], [-4.47, 0.0, 17.26], [-2.23, 1.29, 19.37], [-4.47, 2.58, 20.17], [-2.23, 1.29, 22.07], [-4.47, 2.58, 22.87], [-4.35, -0.0, 25.01], [-1.77, 1.62, 27.49], [-3.35, 3.83, 28.38], [-4.47, 5.16, 6.76], [-6.71, 6.45, 7.34], [-6.7, 3.87, 9.54], [-4.47, 5.16, 11.64], [-6.7, 6.45, 12.44], [-4.47, 5.16, 14.34], [-6.7, 6.45, 15.14], [-6.7, 3.87, 17.26], [-4.47, 5.16, 19.37], [-6.7, 6.45, 20.17], [-4.47, 5.16, 22.07], [-6.7, 6.45, 22.87], [-6.72, 3.8, 24.98], [-4.53, 5.3, 26.64], [-6.56, 6.53, 27.78], [-8.94, 5.16, 6.76], [-8.94, -5.16, 7.34], [-8.93, -7.73, 9.54], [-8.94, 5.16, 11.64], [-8.94, -5.16, 12.44], [-8.94, 5.16, 14.34], [-8.94, -5.16, 15.14], [0.0, 0.0, 17.26], [-8.94, 5.16, 19.37], [-8.94, -5.16, 20.17], [-8.94, 5.16, 22.07], [-8.94, -5.16, 22.87], [-11.02, 3.89, 25.37], [-8.51, 4.8, 27.77], [-8.11, -5.07, 28.26], [-8.94, -2.58, 6.76], [-2.24, 6.45, 7.34], [-2.23, 3.87, 9.54], [-8.94, -2.58, 11.64], [-2.23, 6.45, 12.44], [-8.94, -2.58, 14.34], [-2.23, 6.45, 15.14], [-2.23, 3.87, 17.26], [-8.94, -2.58, 19.37], [-2.23, 6.45, 20.17], [-8.94, -2.58, 22.07], [-2.23, 6.45, 22.87], [-2.26, 3.78, 24.89], [-9.06, -2.69, 26.83], [-2.46, 6.45, 27.6], [-2.24, 9.03, 6.76], [-2.24, -1.29, 7.34], [-4.47, 7.74, 9.54], [-2.23, 9.03, 11.64], [-2.23, -1.29, 12.44], [-2.23, 9.03, 14.34], [-2.23, -1.29, 15.14], [-4.47, 7.74, 17.26], [-2.23, 9.03, 19.37], [-2.23, -1.29, 20.17], [-2.23, 9.03, 22.07], [-2.23, -1.29, 22.87], [-4.51, 7.89, 24.95], [-2.26, 9.02, 27.86], [-2.26, -0.99, 28.38], [-6.59, -1.7, 49.24], [-1.53, -0.01, 48.91], [-9.21, -4.42, 48.84], [-2.96, 4.3, 48.54], [-1.08, 5.18, 47.87], [-10.97, 3.27, 47.81], [-7.77, -2.21, 47.3], [-1.5, 7.13, 46.98], [-3.13, -0.87, 47.07], [-4.74, 6.62, 46.6], [-3.21, 9.79, 46.58], [-4.07, 4.38, 46.48], [-4.52, -2.8, 46.5], [-1.28, 4.04, 46.08], [-6.38, -1.91, 45.44], [-3.12, 7.76, 45.58], [-2.58, -0.06, 44.86], [-8.2, -0.97, 44.51], [-11.01, 3.27, 44.46], [-2.91, 5.9, 44.26], [-10.53, 1.01, 44.17], [-9.71, -2.71, 43.97], [-4.61, 8.37, 43.94], [-5.16, -1.6, 43.64], [-3.03, -1.28, 43.01], [-8.62, 0.65, 43.01], [-3.14, 10.64, 42.38], [-8.16, -3.21, 42.07], [-3.07, 7.93, 42.02], [-2.28, 4.1, 41.82], [-9.87, -0.7, 41.73], [-6.19, -2.01, 41.53], [-4.53, 6.15, 41.47], [-3.54, -2.46, 41.15], [-10.83, 3.21, 40.53], [-9.72, -2.59, 40.53], [-2.49, 8.88, 39.9], [-1.5, 0.28, 39.58], [-8.78, 0.7, 39.52], [-9.56, -4.48, 39.31], [-8.21, -1.55, 39.23], [-2.96, -1.51, 39.04], [-2.33, 5.76, 38.99], [-5.13, 7.39, 38.67], [-3.0, 7.7, 38.04], [-6.35, -1.97, 38.04], [-9.8, 0.28, 37.41], [-3.66, 9.65, 37.1], [-9.73, -2.43, 37.05], [-4.48, -2.39, 36.85], [-3.13, 0.55, 36.76], [-6.16, 6.97, 36.56], [-2.26, 3.52, 36.51], [-3.5, 6.53, 36.19], [-8.56, 0.59, 35.56], [-2.98, -1.34, 35.56], [-9.12, -1.47, 34.91], [-10.39, 1.49, 34.59], [-6.48, -1.91, 34.52], [-5.13, 8.32, 34.4], [-1.47, -0.34, 34.26], [-3.01, 7.53, 34.07], [-4.54, -0.69, 34.09], [-2.83, 4.89, 33.76], [-9.67, -2.66, 33.18], [-10.8, 3.07, 32.97], [-7.6, -2.4, 32.25], [-10.18, -0.89, 31.63], [-3.04, -1.2, 32.19], [-4.36, 6.57, 31.91], [-3.17, 9.23, 32.04], [-3.82, 4.29, 31.7], [-4.42, -2.93, 31.7], [-1.36, 3.72, 31.38], [-6.11, -2.38, 30.54], [-3.01, 7.62, 30.59], [-2.94, -0.26, 30.07], [-7.55, -1.03, 29.53], [-2.77, 5.57, 29.42], [-9.37, -2.5, 29.85], [-2.12, 2.17, 49.24], [-6.0, -3.88, 48.91], [-4.74, -0.55, 48.84], [-7.43, 0.43, 48.54], [-5.55, 1.31, 47.87], [-6.5, 7.13, 47.81], [-3.3, 1.66, 47.3], [-5.97, 3.26, 46.98], [-7.6, -4.74, 47.07], [-9.21, 2.75, 46.6], [-7.68, 5.92, 46.58], [-8.54, 0.51, 46.48], [-8.99, -6.67, 46.5], [-5.75, 0.17, 46.08], [-1.92, 1.96, 45.44], [-7.59, 3.89, 45.58], [-7.05, -3.93, 44.86], [-3.73, 2.89, 44.51], [-6.54, 7.13, 44.46], [-7.38, 2.03, 44.26], [-6.06, 4.88, 44.17], [-5.24, 1.16, 43.97], [-9.08, 4.5, 43.94], [-0.7, 2.27, 43.64], [-7.5, -5.15, 43.01], [-4.15, 4.52, 43.01], [-7.61, 6.78, 42.38], [-3.7, 0.66, 42.07], [-7.54, 4.06, 42.02], [-6.75, 0.23, 41.82], [-5.4, 3.17, 41.73], [-1.72, 1.86, 41.53], [-9.0, 2.28, 41.47], [-8.0, -6.33, 41.15], [-6.37, 7.08, 40.53], [-5.25, 1.28, 40.53], [-6.96, 5.02, 39.9], [-5.97, -3.59, 39.58], [-4.31, 4.57, 39.52], [-5.09, -0.61, 39.31], [-3.74, 2.32, 39.23], [-7.43, -5.38, 39.04], [-6.8, 1.89, 38.99], [-9.6, 3.52, 38.67], [-7.47, 3.84, 38.04], [-1.88, 1.9, 38.04], [-5.34, 4.15, 37.41], [-8.13, 5.78, 37.1], [-5.26, 1.44, 37.05], [-8.95, -6.26, 36.85], [-7.6, -3.32, 36.76], [-10.62, 3.11, 36.56], [-6.73, -0.34, 36.51], [-7.97, 2.66, 36.19], [-4.1, 4.46, 35.56], [-7.45, -5.21, 35.56], [-4.64, 2.4, 34.92], [-5.92, 5.38, 34.6], [-2.01, 1.89, 34.57], [-9.64, 4.48, 34.36], [-5.94, -4.15, 34.27], [-7.47, 3.66, 34.07], [-9.02, -4.56, 34.07], [-7.28, 0.81, 33.72], [-5.19, 1.24, 33.12], [-6.34, 6.95, 33.01], [-3.08, 1.52, 32.47], [-5.91, 3.18, 32.08], [-7.63, -5.14, 32.12], [-8.81, 2.74, 32.03], [-7.73, 5.53, 32.01], [-8.12, 0.45, 31.55], [-9.07, -6.83, 31.6], [-5.65, -0.15, 31.33], [-1.9, 1.65, 30.57], [-7.54, 3.81, 30.68], [-7.58, -4.1, 29.93], [-3.92, 2.74, 29.87], [-7.39, 1.85, 29.75], [-5.17, 0.91, 29.32]], "relaxed_positions_A": [[-4.47, -2.58, 6.76], [-6.71, -1.29, 7.34], [-6.7, -3.86, 9.54], [-4.47, -2.58, 11.64], [-6.7, -1.29, 12.44], [-4.47, -2.58, 14.34], [-6.7, -1.29, 15.14], [-6.7, -3.87, 17.26], [-4.47, -2.58, 19.37], [-6.7, -1.29, 20.17], [-4.47, -2.58, 22.07], [-6.7, -1.29, 22.87], [-6.7, -3.83, 24.92], [-4.59, -2.41, 27.59], [-7.09, -1.23, 27.63], [-6.71, 1.29, 6.76], [-8.94, 2.58, 7.34], [-8.93, 0.0, 9.54], [-6.7, 1.29, 11.64], [-8.94, 2.58, 12.44], [-6.7, 1.29, 14.34], [-8.94, 2.58, 15.14], [-8.94, 0.0, 17.26], [-6.7, 1.29, 19.37], [-8.94, 2.58, 20.17], [-6.7, 1.29, 22.07], [-8.94, 2.58, 22.87], [-9.01, -0.02, 24.86], [-6.68, 1.11, 26.61], [-8.54, 2.06, 28.11], [-2.24, 1.29, 6.76], [-4.47, 2.58, 7.34], [-4.47, 0.0, 9.54], [-2.23, 1.29, 11.64], [-4.47, 2.58, 12.44], [-2.23, 1.29, 14.34], [-4.47, 2.58, 15.14], [-4.47, 0.0, 17.26], [-2.23, 1.29, 19.37], [-4.47, 2.58, 20.17], [-2.23, 1.29, 22.07], [-4.47, 2.58, 22.87], [-4.35, 0.01, 25.02], [-1.75, 1.62, 27.47], [-3.32, 3.82, 28.37], [-4.47, 5.16, 6.76], [-6.71, 6.45, 7.34], [-6.7, 3.87, 9.54], [-4.47, 5.16, 11.64], [-6.7, 6.45, 12.44], [-4.47, 5.16, 14.34], [-6.7, 6.45, 15.14], [-6.7, 3.87, 17.26], [-4.47, 5.16, 19.37], [-6.7, 6.45, 20.17], [-4.47, 5.16, 22.07], [-6.7, 6.45, 22.87], [-6.71, 3.8, 24.98], [-4.54, 5.3, 26.67], [-6.55, 6.55, 27.78], [-8.94, 5.16, 6.76], [-8.94, -5.16, 7.34], [-8.93, -7.73, 9.54], [-8.94, 5.16, 11.64], [-8.94, -5.16, 12.44], [-8.94, 5.16, 14.34], [-8.94, -5.16, 15.14], [0.0, 0.0, 17.26], [-8.94, 5.16, 19.37], [-8.94, -5.16, 20.17], [-8.94, 5.16, 22.07], [-8.94, -5.16, 22.87], [-11.01, 3.88, 25.37], [-8.51, 4.83, 27.69], [-8.12, -5.06, 28.24], [-8.94, -2.58, 6.76], [-2.24, 6.45, 7.34], [-2.23, 3.87, 9.54], [-8.94, -2.58, 11.64], [-2.23, 6.45, 12.44], [-8.94, -2.58, 14.34], [-2.23, 6.45, 15.14], [-2.23, 3.87, 17.26], [-8.94, -2.58, 19.37], [-2.23, 6.45, 20.17], [-8.94, -2.58, 22.07], [-2.23, 6.45, 22.87], [-2.27, 3.79, 24.88], [-9.06, -2.69, 26.82], [-2.44, 6.45, 27.59], [-2.24, 9.03, 6.76], [-2.24, -1.29, 7.34], [-4.47, 7.74, 9.54], [-2.23, 9.03, 11.64], [-2.23, -1.29, 12.44], [-2.23, 9.03, 14.34], [-2.23, -1.29, 15.14], [-4.47, 7.74, 17.26], [-2.23, 9.03, 19.37], [-2.23, -1.29, 20.17], [-2.23, 9.03, 22.07], [-2.23, -1.29, 22.87], [-4.5, 7.87, 24.94], [-2.25, 9.04, 27.86], [-2.26, -0.99, 28.38], [-6.59, -1.7, 49.25], [-1.53, -0.0, 48.92], [-9.21, -4.42, 48.85], [-2.96, 4.3, 48.55], [-1.08, 5.18, 47.88], [-10.97, 3.27, 47.82], [-7.77, -2.2, 47.31], [-1.51, 7.13, 46.99], [-3.14, -0.86, 47.08], [-4.75, 6.62, 46.61], [-3.21, 9.79, 46.59], [-4.07, 4.38, 46.49], [-4.53, -2.8, 46.5], [-1.29, 4.04, 46.08], [-6.39, -1.91, 45.45], [-3.12, 7.76, 45.59], [-2.58, -0.06, 44.87], [-8.2, -0.97, 44.52], [-11.01, 3.27, 44.47], [-2.91, 5.9, 44.27], [-10.53, 1.01, 44.18], [-9.71, -2.71, 43.98], [-4.61, 8.38, 43.95], [-5.17, -1.6, 43.65], [-3.04, -1.28, 43.02], [-8.62, 0.66, 43.02], [-3.14, 10.65, 42.39], [-8.17, -3.21, 42.07], [-3.07, 7.93, 42.02], [-2.29, 4.1, 41.83], [-9.87, -0.7, 41.74], [-6.19, -2.01, 41.54], [-4.53, 6.15, 41.48], [-3.54, -2.46, 41.16], [-10.84, 3.21, 40.54], [-9.72, -2.59, 40.54], [-2.5, 8.89, 39.91], [-1.5, 0.28, 39.59], [-8.78, 0.7, 39.53], [-9.56, -4.48, 39.32], [-8.21, -1.54, 39.24], [-2.96, -1.5, 39.05], [-2.33, 5.76, 38.99], [-5.13, 7.39, 38.68], [-3.0, 7.71, 38.05], [-6.35, -1.97, 38.05], [-9.81, 0.29, 37.42], [-3.66, 9.65, 37.11], [-9.74, -2.43, 37.06], [-4.48, -2.39, 36.86], [-3.13, 0.55, 36.77], [-6.16, 6.98, 36.57], [-2.26, 3.53, 36.51], [-3.5, 6.53, 36.2], [-8.57, 0.59, 35.57], [-2.98, -1.34, 35.57], [-9.14, -1.45, 34.92], [-10.4, 1.49, 34.6], [-6.47, -1.91, 34.51], [-5.14, 8.33, 34.4], [-1.47, -0.35, 34.28], [-3.01, 7.53, 34.07], [-4.54, -0.67, 34.11], [-2.82, 4.86, 33.77], [-9.67, -2.64, 33.18], [-10.8, 3.06, 32.97], [-7.62, -2.4, 32.26], [-10.2, -0.87, 31.65], [-3.05, -1.21, 32.2], [-4.37, 6.56, 31.91], [-3.18, 9.22, 32.04], [-3.82, 4.28, 31.7], [-4.45, -2.94, 31.73], [-1.35, 3.71, 31.41], [-6.11, -2.38, 30.54], [-3.04, 7.61, 30.58], [-2.93, -0.26, 30.07], [-7.53, -1.02, 29.54], [-2.75, 5.59, 29.42], [-9.37, -2.51, 29.86], [-2.12, 2.17, 49.25], [-6.0, -3.87, 48.92], [-4.74, -0.55, 48.85], [-7.43, 0.43, 48.55], [-5.55, 1.32, 47.88], [-6.5, 7.14, 47.82], [-3.3, 1.67, 47.31], [-5.97, 3.26, 46.99], [-7.6, -4.73, 47.08], [-9.21, 2.75, 46.61], [-7.68, 5.92, 46.59], [-8.54, 0.51, 46.49], [-9.0, -6.67, 46.5], [-5.75, 0.17, 46.08], [-1.92, 1.96, 45.45], [-7.59, 3.89, 45.59], [-7.05, -3.93, 44.87], [-3.73, 2.9, 44.52], [-6.54, 7.14, 44.47], [-7.38, 2.03, 44.27], [-6.06, 4.88, 44.18], [-5.24, 1.16, 43.98], [-9.08, 4.51, 43.95], [-0.7, 2.27, 43.65], [-7.5, -5.15, 43.02], [-4.15, 4.53, 43.02], [-7.61, 6.78, 42.39], [-3.7, 0.66, 42.07], [-7.54, 4.06, 42.02], [-6.75, 0.23, 41.83], [-5.4, 3.17, 41.74], [-1.73, 1.86, 41.54], [-9.0, 2.28, 41.48], [-8.01, -6.33, 41.16], [-6.37, 7.08, 40.54], [-5.25, 1.28, 40.54], [-6.96, 5.02, 39.91], [-5.97, -3.59, 39.59], [-4.31, 4.57, 39.53], [-5.1, -0.61, 39.32], [-3.75, 2.32, 39.24], [-7.43, -5.37, 39.05], [-6.8, 1.89, 38.99], [-9.6, 3.52, 38.68], [-7.47, 3.84, 38.05], [-1.88, 1.9, 38.05], [-5.34, 4.15, 37.42], [-8.13, 5.78, 37.11], [-5.27, 1.44, 37.06], [-8.95, -6.26, 36.86], [-7.6, -3.32, 36.77], [-10.63, 3.11, 36.57], [-6.73, -0.34, 36.51], [-7.97, 2.66, 36.2], [-4.1, 4.46, 35.57], [-7.45, -5.21, 35.57], [-4.67, 2.41, 34.93], [-5.92, 5.37, 34.6], [-2.0, 1.9, 34.56], [-9.66, 4.49, 34.37], [-5.94, -4.16, 34.29], [-7.47, 3.66, 34.07], [-9.02, -4.53, 34.1], [-7.28, 0.8, 33.73], [-5.2, 1.24, 33.13], [-6.34, 6.94, 33.01], [-3.1, 1.54, 32.47], [-5.92, 3.17, 32.07], [-7.64, -5.13, 32.14], [-8.81, 2.75, 32.03], [-7.74, 5.53, 32.02], [-8.12, 0.46, 31.54], [-9.08, -6.83, 31.65], [-5.64, -0.16, 31.35], [-1.89, 1.64, 30.58], [-7.54, 3.82, 30.68], [-7.58, -4.11, 29.93], [-3.89, 2.75, 29.86], [-7.41, 1.88, 29.74], [-5.18, 0.92, 29.34]], "largest_force_eV_per_A": 0.05}, "notes_on_the_results": {"warnings": ["LaYO₃'s bare levels, and so the dipole, are those of its partly filled plane, and may be far from a real surface's. So may the line-up, where the crystals hardly bond.", "The joined cell has rearranged, moving an atom of Mg in BaMg₂As₂ by 1.8 Å, and another search could end elsewhere."]}, "run_times": ["structure search with the learned potential PET-MAD and D3 (265 atoms): 517 s on 16 vCPUs (AMD EPYC).", "r²SCAN+rVV10 potentials and edges of a bulk crystal in our DFT code, 2 runs (5 to 20 atoms): 4 to 8 s each on 16 vCPUs (AMD EPYC).", "HSE06 band edges of a bulk crystal in our DFT code (5 atoms): 6 s on 16 vCPUs (AMD EPYC).", "HSE06 band edges of a bulk crystal in our DFT code (20 atoms): 29 s on 60 vCPUs (AMD EPYC).", "r²SCAN+rVV10 relaxation of a slab in our DFT code, 3 runs (105 to 265 atoms): 64 to 1,040 s each on 16 vCPUs (AMD EPYC, Intel Xeon).", "r²SCAN+rVV10 single point of a slab in our DFT code, 3 runs (105 to 265 atoms): 62 to 348 s each on 16 vCPUs (AMD EPYC)."]}